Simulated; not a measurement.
{"title": "Ordered monolayers of R–PO(OH)₂ (R = 12,12,12-trifluorododecyl) on bare Mo(110)", "method": "Plane-wave PAW DFT in VASP 6.6.1, at 0 K with no vibrations. rev-vdW-DF2 relaxed the structures, and r²SCAN+rVV10, optB88-vdW and BEEF-vdW are single points on those. The three vdW-DFs use VASP's recommended PAW datasets at 500 eV, and r²SCAN+rVV10 harder ones at 600 eV. The single points have real-space projectors, a dipole correction and on a metal a finer mesh of k-points than the relaxations. Smearing is Gaussian, of 0.15 eV on a metal and otherwise 0.03, and energies are extrapolated to none. At each density, rigid molecules with extended chains were packed from random starts, the learned potential PET-MAD-S with D3 relaxed and varied the best of those, and DFT relaxed the lowest few. The free molecule is the lowest of up to four conformers, with its chain extended. A second search on the potential began from the lowest arrangements of the heads and their protons that it had found with ethyl tails.", "known_errors": "This kind of calculation missed our marks against measured monolayers, each of which was compared at its measured density, or else at the one with the lowest energy per molecule. For 33 layers the change of work function was off by 0.5 to 0.6 eV (69 to 87%, by the functional), mostly too negative, which is about as poor as guessing one value. Only 8 of those were measured from a clean face, and there rev-vdW-DF2 was off by 0.4 eV (56%). The tilts of 22 were off by 23° (109%), mostly too large. The thicknesses of 13 were off by 18%, and the densities of 18 by 19%, both mostly too small. The energies are unchecked. A second, harder search of 55 random layers found a packing over 0.1 eV lower for 3 of them, by up to 0.3 eV (16%). It moved their changes of work function, which depend strongly on the packing, by about 0.14 eV (12%) on average, and by up to 1.6 eV. Finer k-points moved 16 layers' energies by at most 0.02 eV (0.3% on average). The layer is a perfect crystal with at most three molecules in its cell, on a flat face. So small a cell can space the heads unevenly, which overstates a layer's crowding. A real layer has disordered chains, domains and pinholes, and may rebuild the face, as thiolates do on Cu, Ag and Au by binding adatoms. The search started from the stated form of the head, with acidic protons free to move, so another form may be lower. No barrier to forming the layer, or to its falling apart, was calculated. The energies leave out the entropy that a gas loses on binding, and any solvent, so they don't by themselves say which density forms. ", "face": {"name": "bare Mo(110)", "made": "The slab was cut from the bulk crystal, with 4 atomic layers. The lowest 2 are held at the bulk's places. It keeps the lattice constants of r²SCAN+rVV10, and was relaxed again in each layer's own cell."}, "molecule": {"formula": "C₁₂H₂₄F₃O₃P", "smiles": "OP(=O)(O)CCCCCCCCCCCC(F)(F)F", "R": "12,12,12-trifluorododecyl"}, "equation": "R–PO(OH)₂ → RPO₃H* + ½ H₂", "notation": "* marks what is on the face, and a negative energy is downhill from the clean face and the gas. A tilt is from the face's normal, and the thickness runs from the clean face's highest atom to each molecule's highest, both other than H, and is averaged over the cell's molecules. The change of work function is that of the vacuum level over the face, against that under the slab.", "layers": [{"molecules_per_nm²": 4.77, "area_per_molecule_Å²": 21.0, "molecules_in_the_cell": 1, "k_points": "9×10", "energy_of_the_equation_per_molecule_eV": {"rev-vdW-DF2": -3.8, "r²SCAN+rVV10": -4.1, "optB88-vdW": -4.35, "BEEF-vdW": -3.06}, "energy_per_area_in_rev-vdW-DF2_eV_per_nm²": -18.1, "change_of_work_function_eV": {"rev-vdW-DF2": -1.21, "r²SCAN+rVV10": -1.27, "optB88-vdW": -1.16, "BEEF-vdW": -1.01}, "work_function_of_the_clean_slab_eV": {"rev-vdW-DF2": 4.83, "r²SCAN+rVV10": 4.76, "optB88-vdW": 4.85, "BEEF-vdW": 4.79}, "tilt_of_each_tail_degrees": [33], "thickness_Å": 17.3, "gauche_bonds_within_the_cell's_tails": 0, "each_molecule's_bonds_to_the_face_Å": ["O–Mo 2.20, O–Mo 2.21, O–Mo 2.39"], "packings_relaxed_with_the_potential": 228, "DFT's_other_packings_above_it_eV_per_molecule": [0.02, 0.08, 0.16]}, {"molecules_per_nm²": 4.09, "area_per_molecule_Å²": 24.5, "molecules_in_the_cell": 2, "k_points": "4×9", "energy_of_the_equation_per_molecule_eV": {"rev-vdW-DF2": -3.68, "r²SCAN+rVV10": -3.96, "optB88-vdW": -4.23, "BEEF-vdW": -2.96}, "energy_per_area_in_rev-vdW-DF2_eV_per_nm²": -15.0, "change_of_work_function_eV": {"rev-vdW-DF2": -0.5, "r²SCAN+rVV10": -0.57, "optB88-vdW": -0.47, "BEEF-vdW": -0.36}, "work_function_of_the_clean_slab_eV": {"rev-vdW-DF2": 4.83, "r²SCAN+rVV10": 4.77, "optB88-vdW": 4.86, "BEEF-vdW": 4.8}, "tilt_of_each_tail_degrees": [45, 45], "thickness_Å": 15.1, "gauche_bonds_within_the_cell's_tails": 0, "each_molecule's_bonds_to_the_face_Å": ["O–Mo 2.25, O–Mo 2.27, O–Mo 2.27, O–Mo 2.31", "O–Mo 2.19, O–Mo 2.28"], "packings_relaxed_with_the_potential": 238, "DFT's_other_packings_above_it_eV_per_molecule": [0.0, 0.03, 0.03, 0.09]}, {"molecules_per_nm²": 3.58, "area_per_molecule_Å²": 28.0, "molecules_in_the_cell": 1, "k_points": "8×8", "energy_of_the_equation_per_molecule_eV": {"rev-vdW-DF2": -3.68, "r²SCAN+rVV10": -3.89, "optB88-vdW": -4.21, "BEEF-vdW": -3.15}, "energy_per_area_in_rev-vdW-DF2_eV_per_nm²": -13.2, "change_of_work_function_eV": {"rev-vdW-DF2": -0.88, "r²SCAN+rVV10": -0.96, "optB88-vdW": -0.85, "BEEF-vdW": -0.75}, "work_function_of_the_clean_slab_eV": {"rev-vdW-DF2": 4.86, "r²SCAN+rVV10": 4.76, "optB88-vdW": 4.85, "BEEF-vdW": 4.79}, "tilt_of_each_tail_degrees": [50], "thickness_Å": 14.2, "gauche_bonds_within_the_cell's_tails": 0, "each_molecule's_bonds_to_the_face_Å": ["O–Mo 2.19, O–Mo 2.26, O–Mo 2.28"], "packings_relaxed_with_the_potential": 237, "DFT's_other_packings_above_it_eV_per_molecule": [0.04, 0.12]}], "between_the_densities": {"molecules_per_nm²_with_the_lowest_energy_per_molecule": {"rev-vdW-DF2": 4.77, "r²SCAN+rVV10": 4.77, "optB88-vdW": 4.77, "BEEF-vdW": 3.58}, "one_density_is_within_0.05_eV_of_the_lowest_in_every_method": false, "energy_of_each_added_molecule_eV": {"from 3.58 to 4.09 per nm²": {"rev-vdW-DF2": -3.7, "r²SCAN+rVV10": -4.4, "optB88-vdW": -4.4, "BEEF-vdW": -1.7}, "from 4.09 to 4.77 per nm²": {"rev-vdW-DF2": -4.5, "r²SCAN+rVV10": -4.9, "optB88-vdW": -5.0, "BEEF-vdW": -3.6}}, "note": "An added molecule's energy is a small difference between two layers, which magnifies their errors several times."}, "structure_of_one_layer": {"molecules_per_nm²": 4.09, "cell_Å": [[4.538, 10.268, 0.0], [-3.63, 2.567, 0.0], [0.0, 0.0, 42.0]], "atoms_Å": ["Mo -2.72 3.85 1.00 held", "Mo -1.82 5.13 3.22 held", "Mo -0.92 6.42 5.47", "Mo -0.03 7.73 7.69", "Mo 0.00 3.85 1.00 held", "Mo 0.91 5.13 3.22 held", "Mo 1.82 6.44 5.46", "Mo 2.72 7.76 7.67", "Mo -0.91 6.42 1.00 held", "Mo 0.00 7.70 3.22 held", "Mo 0.90 8.98 5.48", "Mo 1.84 10.29 7.55", "Mo 1.82 6.42 1.00 held", "Mo 2.72 7.70 3.22 held", "Mo 3.63 8.99 5.44", "Mo 0.03 -0.02 7.56", "Mo 0.91 8.98 1.00 held", "Mo 1.82 10.27 3.22 held", "Mo -1.82 1.27 5.42", "Mo -0.94 2.52 7.57", "Mo 3.63 8.98 1.00 held", "Mo 0.00 0.00 3.22 held", "Mo -2.71 3.85 5.46", "Mo -1.81 5.09 7.76", "Mo -1.82 1.28 1.00 held", "Mo -0.91 2.57 3.22 held", "Mo 0.01 3.85 5.47", "Mo 0.90 5.14 7.55", "O -0.28 5.01 9.49", "P 0.09 3.77 10.34", "O 0.30 2.50 9.45", "O 1.41 4.05 11.15", "C -1.17 3.41 11.55", "C -0.93 2.13 12.37", "C -2.07 1.86 13.34", "C -1.86 0.61 14.19", "C -3.00 0.35 15.17", "C -2.79 -0.89 16.05", "C -3.97 -1.16 16.98", "C -3.78 -2.39 17.87", "C -5.00 -2.67 18.76", "C -4.83 -3.88 19.67", "C -6.05 -4.09 20.56", "C -5.93 -5.27 21.49", "F -7.07 -5.49 22.20", "F -5.68 -6.45 20.79", "F -4.91 -5.14 22.38", "H 2.20 4.41 10.60", "H -2.11 3.33 10.97", "H -1.26 4.30 12.20", "H -0.82 1.28 11.68", "H 0.02 2.22 12.93", "H -2.22 2.74 14.00", "H -3.01 1.75 12.76", "H -0.91 0.70 14.75", "H -1.74 -0.27 13.52", "H -3.95 0.24 14.61", "H -3.14 1.24 15.82", "H -2.62 -1.77 15.40", "H -1.86 -0.77 16.64", "H -4.89 -1.28 16.38", "H -4.14 -0.28 17.62", "H -2.88 -2.27 18.50", "H -3.59 -3.28 17.23", "H -5.89 -2.81 18.12", "H -5.20 -1.77 19.38", "H -4.66 -4.78 19.06", "H -3.93 -3.75 20.30", "H -6.96 -4.25 19.96", "H -6.23 -3.21 21.20", "O -0.68 10.36 9.85", "P -0.07 9.21 10.66", "O -0.22 7.84 9.96", "O 1.45 9.51 10.99", "C -0.95 9.20 12.24", "C -0.61 8.06 13.21", "C -1.79 7.78 14.15", "C -1.61 6.52 15.00", "C -2.83 6.19 15.85", "C -2.67 4.93 16.70", "C -3.89 4.64 17.57", "C -3.72 3.40 18.45", "C -4.90 3.15 19.39", "C -4.68 1.97 20.33", "C -5.88 1.76 21.26", "C -5.73 0.59 22.20", "F -6.82 0.40 22.98", "F -5.53 -0.60 21.51", "F -4.65 0.73 23.03", "H 2.11 8.87 10.52", "H -2.01 9.14 11.94", "H -0.80 10.19 12.70", "H -0.39 7.14 12.66", "H 0.30 8.31 13.79", "H -1.97 8.65 14.81", "H -2.70 7.66 13.54", "H -0.72 6.62 15.65", "H -1.40 5.66 14.32", "H -3.72 6.09 15.19", "H -3.05 7.05 16.52", "H -2.47 4.07 16.03", "H -1.78 5.03 17.34", "H -4.79 4.52 16.93", "H -4.09 5.51 18.22", "H -2.80 3.50 19.05", "H -3.57 2.51 17.81", "H -5.82 2.99 18.80", "H -5.08 4.06 19.99", "H -4.50 1.05 19.74", "H -3.78 2.14 20.94", "H -6.80 1.58 20.68", "H -6.06 2.65 21.88"]}, "run_times": ["rev-vdW-DF2 relaxation of a molecule in VASP, with the learned potential PET-MAD-S choosing the steps, 4 runs (43 atoms): 434 to 1,027 s each on 32 vCPUs (AMD EPYC).", "single points of a molecule in VASP, in rev-vdW-DF2, optB88-vdW, BEEF-vdW (43 atoms): 532 s on 32 vCPUs (AMD EPYC).", "single points of a molecule in VASP, in r²SCAN+rVV10 (43 atoms): 418 s on 32 vCPUs (AMD EPYC).", "rev-vdW-DF2 relaxation of a molecule in VASP, with the learned potential PET-MAD-S choosing the steps (2 atoms): 160 s on 8 vCPUs (AMD EPYC).", "single points of a molecule in VASP, in rev-vdW-DF2, optB88-vdW, BEEF-vdW (2 atoms): 206 s on 8 vCPUs (AMD EPYC).", "single points of a molecule in VASP, in r²SCAN+rVV10 (2 atoms): 183 s on 8 vCPUs (AMD EPYC).", "search over packings with the learned potential PET-MAD-S and D3, 12 runs (24 to 58 atoms): 127 to 843 s each on 16 vCPUs (AMD EPYC, Intel Xeon).", "rev-vdW-DF2 relaxation in VASP, with the learned potential PET-MAD-S choosing the steps, 12 runs (54 to 112 atoms): 973 to 6,162 s each on 32 vCPUs (AMD EPYC, Intel Xeon).", "rev-vdW-DF2 relaxation in VASP, with the learned potential PET-MAD-S choosing the steps, 7 runs (12 to 28 atoms): 678 to 3,658 s each on 16 vCPUs (AMD EPYC).", "single points in VASP, in rev-vdW-DF2, optB88-vdW, BEEF-vdW, 4 runs (54 to 112 atoms): 2,041 to 5,447 s each on 32 vCPUs (AMD EPYC).", "single points in VASP, in r²SCAN+rVV10, 6 runs (12 to 112 atoms): 1,374 to 8,310 s each on 32 vCPUs (AMD EPYC, Intel Xeon).", "single points in VASP, in rev-vdW-DF2, with spin, 3 runs (54 to 112 atoms): 883 to 1,640 s each on 32 vCPUs (AMD EPYC).", "single points in VASP, in rev-vdW-DF2, optB88-vdW, BEEF-vdW, 4 runs (12 to 28 atoms): 2,645 to 5,576 s each on 16 vCPUs (AMD EPYC).", "search over packings with the learned potential PET-MAD-S and D3, 6 runs (52 to 112 atoms): 404 to 1,418 s each on 32 vCPUs (AMD EPYC, Intel Xeon)."]}